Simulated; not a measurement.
{"series": "Adsorption of the fluorocarbons on Si(100)-(2×1), with one OH and one H on each dimer, and every OH on the same side of the row", "what_changes": "the carbon frame", "about": "These values are gathered from the members' own records, and the series may have further members that aren't given here. A pair of members is compared in the methods that have both. The methods disagree on it if two put it in opposite orders, each by more than any stated margin, and it's otherwise too close to tell if one is within that margin. Signs are counted likewise. A percentage is null where the mean size is within the margin. Agreement between methods doesn't show that they're right.", "quantities": [{"quantity": "adsorption energy, in eV", "methods_and_checks": ["Plane-wave PAW DFT, with one adsorbate in a periodic slab's cell. A learned potential proposed the poses, r²SCAN+rVV10 relaxed the best, and the other functionals took its lowest structure, which they relaxed again on metals and left as it was elsewhere, so another form may be lower in them. Each value is for the lowest structure found in which the adsorbate stays whole, counted from the clean slab and the free adsorbate, and is negative for binding. A member that reacted in every start, or in effect in its lowest structure, is missing. Reactions weren't searched for and no barrier was calculated, so a member with no remark on a lower product may be only metastable too. Members can also differ in their cell, as each one's coverage shows, and unlike surfaces in their slab's thickness and in how fully they're ended."], "members": [{"member": "CF4", "note": "0.8 per nm²; hydrogen-bonded; counted from a metastable form of the clean slab; its class is unchecked against measurements", "r²SCAN+rVV10": -0.23, "rev-vdW-DF2": -0.16, "RPBE-D3": -0.09, "HSE06-D3": -0.14, "ωB97M-V": -0.23}, {"member": "C4F6", "note": "0.8 per nm²; no bond to the surface; counted from a metastable form of the clean slab; the search also met a lower product of a reaction, at -2.88 eV in r²SCAN+rVV10; its class is unchecked against measurements", "r²SCAN+rVV10": -0.41, "rev-vdW-DF2": -0.34, "RPBE-D3": -0.29, "HSE06-D3": -0.34, "ωB97M-V": -0.42}, {"member": "C4F8", "note": "0.8 per nm²; hydrogen-bonded; counted from a metastable form of the clean slab; its class is unchecked against measurements", "r²SCAN+rVV10": -0.39, "rev-vdW-DF2": -0.3, "RPBE-D3": -0.18, "HSE06-D3": -0.26, "ωB97M-V": -0.39}], "agreement": {"margin": 0.05, "all methods": {"on_each_member's_sign": {"agree": 3, "disagree": 0}, "on_each_pair's_order": {"agree": 2, "disagree": 0, "too_close_to_tell": 1}}, "rev-vdW-DF2 against r²SCAN+rVV10": {"on_each_member's_sign": {"agree": 3, "disagree": 0}, "on_each_pair's_order": {"agree": 2, "disagree": 0, "too_close_to_tell": 1}, "mean_difference": 0.0767, "mean_absolute_difference_as_percent_of_the_mean_size": 22.3, "mean_absolute_difference_in_changes_between_members_as_percent_of_their_mean_size": 11.1}, "RPBE-D3 against r²SCAN+rVV10": {"on_each_member's_sign": {"agree": 3, "disagree": 0}, "on_each_pair's_order": {"agree": 2, "disagree": 0, "too_close_to_tell": 1}, "mean_difference": 0.157, "mean_absolute_difference_as_percent_of_the_mean_size": 45.6, "mean_absolute_difference_in_changes_between_members_as_percent_of_their_mean_size": 50.0}, "HSE06-D3 against r²SCAN+rVV10": {"on_each_member's_sign": {"agree": 3, "disagree": 0}, "on_each_pair's_order": {"agree": 2, "disagree": 0, "too_close_to_tell": 1}, "mean_difference": 0.0967, "mean_absolute_difference_as_percent_of_the_mean_size": 28.2, "mean_absolute_difference_in_changes_between_members_as_percent_of_their_mean_size": 33.3}, "ωB97M-V against r²SCAN+rVV10": {"on_each_member's_sign": {"agree": 3, "disagree": 0}, "on_each_pair's_order": {"agree": 2, "disagree": 0, "too_close_to_tell": 1}, "mean_difference": -0.00333, "mean_absolute_difference_as_percent_of_the_mean_size": 1.0, "mean_absolute_difference_in_changes_between_members_as_percent_of_their_mean_size": 5.6}}}]}